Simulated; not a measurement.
{"material": "amorphous As₁₆Si₈Te₇₆", "family": "chalcogenide glasses", "design": {"Ge": 0, "As": 16, "Sb": 0, "Si": 8, "Ga": 0, "chalcogens": {"Te": 100}}, "nominal_atomic_percent": {"As": 16, "Si": 8, "Te": 76.0}, "method": "One small cell of this glass, which a learned potential quenched from the melt. r²SCAN-D3 in the DFT code relaxed the atoms without spin, in a cell whose volume the potential had set, and HSE06 was run on the result. A gap lies between a cell's highest filled and lowest empty levels at Γ. The gap without tail states leaves about four orbitals per hundred atoms out of each band. The formation energy is from the elements' crystals, with no correction. The quench is many orders of magnitude faster than any real melt's, and the glass has no hydrogen or pores, so a deposited film may be denser or lighter. This composition may crystallise or unmix when it is really melted. In tests r²SCAN-D3 lowered the potential's resting cells by 20 to 75 meV/atom, so the potential's structures are approximate.", "check_against_measurements": "None of these values has been checked against measurements.", "atoms_in_the_cell": {"As": 12, "Si": 7, "Te": 60}, "shows_crystalline_order": false, "formation_energy_ev_per_atom": 0.09, "r2scan_gap_ev": 0.229, "r2scan_gap_without_tail_states_ev": 0.956, "hse06_gap_ev": 0.317, "hse06_gap_without_tail_states_ev": 1.277, "relaxation": {"converged": true, "steps": 24, "energy_change_ev": -2.632, "largest_force_left_ev_per_angstrom": 0.043}, "structure_from_the_learned_potential": {"cubic_cell_side_angstrom": 13.984, "positions_angstrom": {"As": [[0.911, 4.533, 9.459], [6.888, 1.162, 9.052], [2.328, 9.302, 3.421], [5.495, 8.378, 4.7], [6.497, 9.809, 1.091], [12.88, 7.712, 9.504], [8.422, 1.776, 0.793], [9.801, 11.726, 0.007], [1.416, 10.904, 1.801], [8.96, 13.42, 3.797], [13.305, 0.236, 8.561], [12.022, 11.123, 3.463]], "Si": [[10.157, 0.858, 2.237], [7.117, 1.639, 11.429], [0.76, 4.396, 1.633], [11.208, 5.98, 9.368], [12.977, 7.663, 2.952], [10.098, 9.981, 10.83], [5.597, 7.983, 2.357]], "Te": [[11.923, 3.589, 9.883], [5.788, 3.337, 7.994], [3.234, 4.137, 1.173], [5.99, 13.509, 12.245], [13.526, 9.187, 0.956], [13.903, 10.788, 11.647], [7.583, 13.197, 0.654], [10.259, 5.941, 7.002], [10.639, 6.774, 2.485], [3.325, 5.666, 9.932], [3.634, 13.422, 2.051], [4.045, 9.143, 11.307], [2.836, 1.48, 0.213], [12.67, 9.062, 5.041], [11.615, 2.505, 3.503], [11.242, 8.401, 12.443], [0.347, 12.391, 3.661], [8.077, 8.72, 5.06], [8.62, 3.671, 4.161], [10.024, 2.615, 7.939], [11.133, 9.495, 8.563], [7.021, 5.006, 9.937], [6.955, 5.97, 1.76], [13.615, 1.129, 11.844], [13.579, 5.492, 13.639], [10.309, 12.425, 11.437], [3.24, 7.618, 1.586], [8.723, 10.054, 2.575], [2.321, 8.329, 7.154], [7.354, 7.955, 13.388], [1.751, 2.842, 11.422], [13.947, 6.756, 7.236], [2.04, 7.261, 11.908], [13.771, 1.777, 6.472], [0.446, 5.729, 3.779], [1.479, 10.909, 9.341], [3.877, 10.85, 13.406], [4.166, 1.8, 5.404], [4.237, 13.148, 6.803], [5.882, 3.671, 12.203], [9.532, 6.435, 11.23], [10.639, 13.946, 8.564], [7.575, 9.697, 10.827], [5.706, 0.841, 3.251], [1.977, 2.957, 7.589], [11.676, 13.373, 0.855], [8.216, 1.319, 5.569], [13.814, 11.928, 7.361], [11.059, 4.797, 0.614], [1.305, 12.999, 12.738], [6.003, 4.709, 4.193], [4.515, 0.082, 9.456], [4.031, 6.133, 7.117], [9.467, 1.925, 12.375], [0.014, 1.997, 2.013], [5.02, 10.469, 7.846], [7.732, 6.908, 7.498], [10.96, 12.659, 5.33], [7.573, 11.273, 8.423], [4.48, 10.731, 4.0]]}}, "structure_relaxed_by_dft": {"cubic_cell_side_angstrom": 13.984, "positions_angstrom": {"As": [[0.932, 4.405, 9.455], [6.874, 1.043, 9.154], [2.28, 9.035, 3.586], [5.596, 8.08, 4.474], [6.344, 9.66, 0.776], [12.881, 8.163, 9.619], [8.281, 1.752, 0.894], [9.708, 11.847, 0.025], [1.438, 10.691, 1.953], [8.931, 13.546, 3.957], [13.464, 0.339, 8.513], [11.857, 11.173, 3.281]], "Si": [[10.094, 0.893, 2.327], [7.038, 1.56, 11.518], [0.536, 4.364, 1.635], [11.386, 6.328, 9.426], [12.649, 7.685, 2.839], [9.816, 10.084, 10.824], [5.621, 7.762, 2.118]], "Te": [[12.147, 3.854, 9.7], [6.226, 3.372, 8.121], [3.054, 4.3, 1.306], [6.053, 13.311, 12.24], [13.555, 9.135, 0.956], [0.017, 10.963, 11.575], [7.435, 13.199, 0.763], [10.334, 6.26, 7.09], [10.336, 6.927, 2.053], [3.785, 5.331, 10.126], [3.472, 13.573, 2.082], [3.883, 9.359, 11.122], [3.434, 1.685, 0.252], [12.153, 9.087, 4.865], [11.71, 2.341, 3.696], [11.085, 8.655, 12.475], [0.269, 12.265, 3.686], [8.084, 8.717, 4.88], [8.219, 3.883, 4.173], [10.459, 3.018, 7.533], [10.797, 9.72, 8.537], [7.242, 5.127, 10.072], [6.854, 5.681, 1.536], [13.527, 1.282, 12.131], [13.343, 5.167, 13.524], [10.235, 12.47, 11.539], [3.14, 7.466, 1.594], [8.895, 9.8, 2.464], [2.583, 8.448, 7.521], [7.119, 7.88, 13.007], [1.807, 2.546, 11.105], [0.04, 7.243, 7.41], [2.102, 7.177, 11.295], [0.089, 1.507, 6.236], [0.025, 5.745, 3.716], [1.71, 11.306, 9.397], [3.957, 10.525, 13.542], [4.311, 2.009, 5.516], [4.38, 12.492, 7.177], [5.832, 3.569, 12.301], [9.903, 6.332, 11.48], [10.801, 0.382, 8.562], [7.344, 9.606, 10.86], [5.508, 0.161, 3.801], [1.628, 3.688, 6.985], [11.581, 13.446, 0.893], [8.353, 1.576, 5.684], [13.876, 11.977, 7.434], [11.007, 4.516, 0.828], [1.018, 13.089, 12.983], [5.419, 4.036, 3.763], [4.474, 13.975, 9.558], [4.145, 6.228, 7.345], [9.396, 1.907, 12.473], [0.11, 1.95, 2.328], [5.947, 10.329, 7.788], [7.619, 6.741, 7.589], [10.987, 12.654, 5.298], [8.327, 11.681, 8.095], [4.444, 10.433, 4.074]]}}, "run_times": ["a learned potential's quench at 0.5 K/ps in LAMMPS, 4 melts to a run, 4 runs (400 atoms): 4,935 to 6,932 s each on 4 vCPUs (AMD EPYC, Intel Xeon).", "a learned potential's quench of 6 small cells in LAMMPS (77 atoms): 183 s on 4 vCPUs (AMD EPYC).", "r²SCAN-D3 relaxation, 6 runs (77 to 82 atoms): 195 to 509 s each on 16 vCPUs (AMD EPYC, Intel Xeon).", "r²SCAN-D3 single point, 6 runs (77 to 82 atoms): 10 to 20 s each on 16 vCPUs (AMD EPYC, Intel Xeon).", "HSE06 single point, 6 runs (77 to 82 atoms): 38 to 60 s each on 16 vCPUs (AMD EPYC, Intel Xeon)."]}